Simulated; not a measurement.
{"formula": "Ru6AlSi5", "space_group": "Immm", "property": "Bader charges", "method": {"name": "r²SCAN, with Bader's analysis of the density", "program": "our DFT code", "known_error": "In our tests on over 100 crystals, our DFT code's and VASP's mean charges of an element differed by 0.01 e in the median, and by about 0.3 e at most, in perchlorates, where our DFT code's match a calculation with all the electrons."}, "notes": ["Sites are numbered by element in the order of the structure's list, and are given only where an element's atoms differ by 0.05 e or more.", "A Bader charge is not an oxidation state: in a salt it's usually smaller, and in an alloy it also counts how the atoms share the space.", "Our own script averages the atoms' charges, and gives any maximum of the density on a bond between two like atoms of a non-metal or metalloid to those atoms.", "Electrons between the atoms, as in an electride, count as an atom's unless the density has a maximum there."], "values": {"mean_charges_e": {"Ru": -1.0, "Al": 2.2, "Si": 0.77}, "charges_of_unlike_sites_e": {"Ru1": -1.15, "Ru2": -0.93, "Si1": 0.76, "Si2": 0.72, "Si3": 0.82}, "mean_basin_volumes_Å3": {"Ru": 16.0, "Al": 4.3, "Si": 9.7}}, "structure": {"cell": {"a": 4.126, "b": 5.841, "c": 12.381}, "sites": [["Ru", "4g", 0, 0.2567, 0], ["Ru", "8l", 0, 0.2466, 0.3308], ["Al", "2b", 0, 0.5, 0.5], ["Si", "2c", 0.5, 0.5, 0], ["Si", "4i", 0, 0, 0.163], ["Si", "4j", 0.5, 0, 0.3325]], "relaxed_in": "r²SCAN", "starting_structure": "a guess, made by putting other elements into another crystal's structure, and relaxing or resizing it with learned potentials"}, "ground_state": {"method": "r²SCAN", "program": "our DFT code", "energy_above_hull_meV_per_atom": 0, "magnetic_order": "none"}, "run_times": {"this_property": ["Our DFT code, r²SCAN single point with Bader charges (12 atoms, 576 k-points): 38 s on 4 vCPUs (AMD EPYC)."]}}